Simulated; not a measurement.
{"series": "Diffusion of Hf along interfaces of Rh (fcc)", "what_changes": "the liner or cap", "about": "These values are gathered from the members' own records, and the series may have further members that aren't given here. A pair of members is compared in the methods that have both. The methods disagree on it if two put it in opposite orders, each by more than any stated margin, and it's otherwise too close to tell if one is within that margin. Signs are counted likewise. A percentage is null where the mean size is within the margin. Agreement between methods doesn't show that they're right.", "quantities": [{"quantity": "activation energy in the easiest direction, in eV", "methods_and_checks": ["r²SCAN forms and saddles in the DFT code, from a learned potential's search, with the other methods as single points on those structures, scaled to their own lattices. They're at 0 K, with one defect in a small periodic cell. Each activation energy counts from the lowest state in its own cell, so an interface that binds the mover can have a higher one than the crystal and still carry more. H, B, C, N and O were made to travel only as interstitials. Guests weren't tried inside the liner or cap. This sort missed its lab check, of activation energies along wires' interfaces. Differences between liners or caps were off by 0.39 eV, or 128% of their measured size. Real liners and caps are often amorphous, and ours are crystals."], "members": [{"member": "coincidence interface of Rh(111) with O-terminated α-quartz SiO2(0001)", "note": "For Hf in place of Rh, with one Rh vacancy, at the interface: in its lowest form the two sides have sheared by 0.5 Å, which one defect couldn't do to a wide interface, so its energy depends on the cell's coverage. For Hf in place of Rh, with one Rh vacancy, at the interface: the host can rebuild around it into a structure that is 0.15 eV lower in r²SCAN, at the relaxations' settings. That was set aside, so its forms here are only metastable, and a route through rebuilt ones might have a lower top. For Hf as an interstitial, or on a site beside an interstitial Rh atom, at the interface: the host can rebuild around it into a structure that is 0.51 eV lower in r²SCAN, at the relaxations' settings. That was set aside, so its forms here are only metastable, and a route through rebuilt ones might have a lower top.", "r²SCAN": 3.27, "PBEsol": 3.45, "RPBE": 3.35}, {"member": "coincidence interface of Rh(111) with Ti-terminated TiN(111)", "note": "For Hf in place of Rh, with one Rh vacancy, at the interface: the host can rebuild around it into a structure that is 0.51 eV lower in r²SCAN, at the relaxations' settings. That was set aside, so its forms here are only metastable, and a route through rebuilt ones might have a lower top.", "r²SCAN": 3.17, "PBEsol": 3.47, "RPBE": 2.95}, {"member": "coincidence interface of Rh(111) with β-Si3N4(0001)", "r²SCAN": 2.8, "PBEsol": 2.96, "RPBE": 2.65}], "agreement": {"margin": 0.05, "all methods": {"on_each_member's_sign": {"agree": 3, "disagree": 0}, "on_each_pair's_order": {"agree": 2, "disagree": 0, "too_close_to_tell": 1}}, "PBEsol against r²SCAN": {"on_each_member's_sign": {"agree": 3, "disagree": 0}, "on_each_pair's_order": {"agree": 2, "disagree": 0, "too_close_to_tell": 1}, "mean_difference": 0.213, "mean_absolute_difference_as_percent_of_the_mean_size": 6.9, "mean_absolute_difference_in_changes_between_members_as_percent_of_their_mean_size": 29.8}, "RPBE against r²SCAN": {"on_each_member's_sign": {"agree": 3, "disagree": 0}, "on_each_pair's_order": {"agree": 3, "disagree": 0}, "mean_difference": -0.0967, "mean_absolute_difference_as_percent_of_the_mean_size": 4.9, "mean_absolute_difference_in_changes_between_members_as_percent_of_their_mean_size": 63.8}}}, {"quantity": "segregation energy of the lowest state, in eV (negative where it's bound)", "methods_and_checks": ["r²SCAN forms and saddles in the DFT code, from a learned potential's search, with the other methods as single points on those structures, scaled to their own lattices. They're at 0 K, with one defect in a small periodic cell. Each activation energy counts from the lowest state in its own cell, so an interface that binds the mover can have a higher one than the crystal and still carry more. H, B, C, N and O were made to travel only as interstitials. Guests weren't tried inside the liner or cap. This sort missed its lab check, of activation energies along wires' interfaces. Differences between liners or caps were off by 0.39 eV, or 128% of their measured size. Real liners and caps are often amorphous, and ours are crystals."], "members": [{"member": "coincidence interface of Rh(111) with O-terminated α-quartz SiO2(0001)", "note": "For Hf in place of Rh, with one Rh vacancy, at the interface: in its lowest form the two sides have sheared by 0.5 Å, which one defect couldn't do to a wide interface, so its energy depends on the cell's coverage. For Hf in place of Rh, with one Rh vacancy, at the interface: the host can rebuild around it into a structure that is 0.15 eV lower in r²SCAN, at the relaxations' settings. That was set aside, so its forms here are only metastable, and a route through rebuilt ones might have a lower top. For Hf as an interstitial, or on a site beside an interstitial Rh atom, at the interface: the host can rebuild around it into a structure that is 0.51 eV lower in r²SCAN, at the relaxations' settings. That was set aside, so its forms here are only metastable, and a route through rebuilt ones might have a lower top.", "r²SCAN": -3.63, "PBEsol": -3.53, "RPBE": -3.59}, {"member": "coincidence interface of Rh(111) with Ti-terminated TiN(111)", "note": "For Hf in place of Rh, with one Rh vacancy, at the interface: the host can rebuild around it into a structure that is 0.51 eV lower in r²SCAN, at the relaxations' settings. That was set aside, so its forms here are only metastable, and a route through rebuilt ones might have a lower top.", "r²SCAN": 0.08, "PBEsol": 0.0, "RPBE": 0.02}, {"member": "coincidence interface of Rh(111) with β-Si3N4(0001)", "r²SCAN": -0.95, "PBEsol": -0.93, "RPBE": -0.95}], "agreement": {"margin": 0.05, "all methods": {"on_each_member's_sign": {"agree": 2, "disagree": 0, "too_close_to_tell": 1}, "on_each_pair's_order": {"agree": 3, "disagree": 0}}, "PBEsol against r²SCAN": {"on_each_member's_sign": {"agree": 2, "disagree": 0, "too_close_to_tell": 1}, "on_each_pair's_order": {"agree": 3, "disagree": 0}, "mean_difference": 0.0133, "mean_absolute_difference_as_percent_of_the_mean_size": 4.3, "mean_absolute_difference_in_changes_between_members_as_percent_of_their_mean_size": 4.9}, "RPBE against r²SCAN": {"on_each_member's_sign": {"agree": 2, "disagree": 0, "too_close_to_tell": 1}, "on_each_pair's_order": {"agree": 3, "disagree": 0}, "mean_difference": -0.00667, "mean_absolute_difference_as_percent_of_the_mean_size": 2.1, "mean_absolute_difference_in_changes_between_members_as_percent_of_their_mean_size": 2.7}}}, {"quantity": "activation energy in the easiest direction less the perfect crystal's, in eV", "methods_and_checks": ["r²SCAN forms and saddles in the DFT code, from a learned potential's search, with the other methods as single points on those structures, scaled to their own lattices. They're at 0 K, with one defect in a small periodic cell. Each activation energy counts from the lowest state in its own cell, so an interface that binds the mover can have a higher one than the crystal and still carry more. H, B, C, N and O were made to travel only as interstitials. Guests weren't tried inside the liner or cap. This sort missed its lab check, of activation energies along wires' interfaces. Differences between liners or caps were off by 0.39 eV, or 128% of their measured size. Real liners and caps are often amorphous, and ours are crystals."], "members": [{"member": "coincidence interface of Rh(111) with O-terminated α-quartz SiO2(0001)", "note": "For Hf in place of Rh, with one Rh vacancy, at the interface: in its lowest form the two sides have sheared by 0.5 Å, which one defect couldn't do to a wide interface, so its energy depends on the cell's coverage. For Hf in place of Rh, with one Rh vacancy, at the interface: the host can rebuild around it into a structure that is 0.15 eV lower in r²SCAN, at the relaxations' settings. That was set aside, so its forms here are only metastable, and a route through rebuilt ones might have a lower top. For Hf as an interstitial, or on a site beside an interstitial Rh atom, at the interface: the host can rebuild around it into a structure that is 0.51 eV lower in r²SCAN, at the relaxations' settings. That was set aside, so its forms here are only metastable, and a route through rebuilt ones might have a lower top.", "r²SCAN": -0.27, "PBEsol": -0.42, "RPBE": 0.07}, {"member": "coincidence interface of Rh(111) with Ti-terminated TiN(111)", "note": "For Hf in place of Rh, with one Rh vacancy, at the interface: the host can rebuild around it into a structure that is 0.51 eV lower in r²SCAN, at the relaxations' settings. That was set aside, so its forms here are only metastable, and a route through rebuilt ones might have a lower top.", "r²SCAN": -0.37, "PBEsol": -0.4, "RPBE": -0.33}, {"member": "coincidence interface of Rh(111) with β-Si3N4(0001)", "r²SCAN": -0.74, "PBEsol": -0.91, "RPBE": -0.63}], "agreement": {"margin": 0.05, "all methods": {"on_each_member's_sign": {"agree": 2, "disagree": 1}, "on_each_pair's_order": {"agree": 2, "disagree": 0, "too_close_to_tell": 1}}, "PBEsol against r²SCAN": {"on_each_member's_sign": {"agree": 3, "disagree": 0}, "on_each_pair's_order": {"agree": 2, "disagree": 0, "too_close_to_tell": 1}, "mean_difference": -0.117, "mean_absolute_difference_as_percent_of_the_mean_size": 25.4, "mean_absolute_difference_in_changes_between_members_as_percent_of_their_mean_size": 29.8}, "RPBE against r²SCAN": {"on_each_member's_sign": {"agree": 2, "disagree": 1}, "on_each_pair's_order": {"agree": 3, "disagree": 0}, "mean_difference": 0.163, "mean_absolute_difference_as_percent_of_the_mean_size": 35.5, "mean_absolute_difference_in_changes_between_members_as_percent_of_their_mean_size": 63.8}}}, {"quantity": "activation energy of that mover's dilute flux in the easiest direction less the perfect crystal's, in eV (with the segregation energy counted)", "methods_and_checks": ["r²SCAN forms and saddles in the DFT code, from a learned potential's search, with the other methods as single points on those structures, scaled to their own lattices. They're at 0 K, with one defect in a small periodic cell. Each activation energy counts from the lowest state in its own cell, so an interface that binds the mover can have a higher one than the crystal and still carry more. H, B, C, N and O were made to travel only as interstitials. Guests weren't tried inside the liner or cap. This sort missed its lab check, of activation energies along wires' interfaces. Differences between liners or caps were off by 0.39 eV, or 128% of their measured size. Real liners and caps are often amorphous, and ours are crystals."], "members": [{"member": "coincidence interface of Rh(111) with O-terminated α-quartz SiO2(0001)", "note": "For Hf in place of Rh, with one Rh vacancy, at the interface: in its lowest form the two sides have sheared by 0.5 Å, which one defect couldn't do to a wide interface, so its energy depends on the cell's coverage. For Hf in place of Rh, with one Rh vacancy, at the interface: the host can rebuild around it into a structure that is 0.15 eV lower in r²SCAN, at the relaxations' settings. That was set aside, so its forms here are only metastable, and a route through rebuilt ones might have a lower top. For Hf as an interstitial, or on a site beside an interstitial Rh atom, at the interface: the host can rebuild around it into a structure that is 0.51 eV lower in r²SCAN, at the relaxations' settings. That was set aside, so its forms here are only metastable, and a route through rebuilt ones might have a lower top.", "r²SCAN": -3.9, "PBEsol": -3.94, "RPBE": -3.52}, {"member": "coincidence interface of Rh(111) with Ti-terminated TiN(111)", "note": "For Hf in place of Rh, with one Rh vacancy, at the interface: the host can rebuild around it into a structure that is 0.51 eV lower in r²SCAN, at the relaxations' settings. That was set aside, so its forms here are only metastable, and a route through rebuilt ones might have a lower top.", "r²SCAN": -0.29, "PBEsol": -0.4, "RPBE": -0.32}, {"member": "coincidence interface of Rh(111) with β-Si3N4(0001)", "r²SCAN": -1.69, "PBEsol": -1.84, "RPBE": -1.57}], "agreement": {"margin": 0.05, "all methods": {"on_each_member's_sign": {"agree": 3, "disagree": 0}, "on_each_pair's_order": {"agree": 3, "disagree": 0}}, "PBEsol against r²SCAN": {"on_each_member's_sign": {"agree": 3, "disagree": 0}, "on_each_pair's_order": {"agree": 3, "disagree": 0}, "mean_difference": -0.1, "mean_absolute_difference_as_percent_of_the_mean_size": 5.1, "mean_absolute_difference_in_changes_between_members_as_percent_of_their_mean_size": 3.0}, "RPBE against r²SCAN": {"on_each_member's_sign": {"agree": 3, "disagree": 0}, "on_each_pair's_order": {"agree": 3, "disagree": 0}, "mean_difference": 0.157, "mean_absolute_difference_as_percent_of_the_mean_size": 9.0, "mean_absolute_difference_in_changes_between_members_as_percent_of_their_mean_size": 11.4}}}]}